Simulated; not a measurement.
{"formula": "Y2Pd4CuAs3", "space_group": "P-4m2", "property": "Bader charges", "method": {"name": "r²SCAN, with Bader's analysis of the density", "program": "our DFT code", "known_error": "In our tests on over 100 crystals, our DFT code's and VASP's mean charges of an element differed by 0.01 e in the median, and by about 0.3 e at most, in perchlorates, where our DFT code's match a calculation with all the electrons."}, "notes": ["Sites are numbered by element in the order of the structure's list, and are given only where an element's atoms differ by 0.05 e or more.", "A Bader charge is not an oxidation state: in a salt it's usually smaller, and in an alloy it also counts how the atoms share the space.", "Our own script averages the atoms' charges, and gives any maximum of the density on a bond between two like atoms of a non-metal or metalloid to those atoms.", "Electrons between the atoms, as in an electride, count as an atom's unless the density has a maximum there."], "values": {"mean_charges_e": {"Y": 1.82, "Pd": -0.56, "Cu": 0.05, "As": -0.49}, "charges_of_unlike_sites_e": {"Pd1": -0.4, "Pd2": -0.39, "Pd3": -0.72, "As1": -0.37, "As2": -0.54}, "mean_basin_volumes_Å3": {"Y": 16.0, "Pd": 19.0, "Cu": 13.9, "As": 19.5}}, "structure": {"cell": {"a": 4.182, "c": 10.325}, "sites": [["Y", "2g", 0, 0.5, 0.2443], ["Pd", "1a", 0, 0, 0], ["Pd", "1b", 0.5, 0.5, 0], ["Pd", "2g", 0, 0.5, 0.6285], ["Cu", "1c", 0.5, 0.5, 0.5], ["As", "1d", 0, 0, 0.5], ["As", "2g", 0, 0.5, 0.8594]], "relaxed_in": "r²SCAN", "starting_structure": "a guess, made by putting other elements into a known structure and scaling its cell"}, "ground_state": {"method": "r²SCAN", "program": "our DFT code", "energy_above_hull_meV_per_atom": 91, "magnetic_order": "none"}, "run_times": {"this_property": ["Our DFT code, r²SCAN single point with Bader charges (10 atoms, 486 k-points): 46 s on 4 vCPUs (AMD EPYC)."]}}